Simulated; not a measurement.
{"formula": "Cu11Al9", "space_group": "P2/m", "property": "orbital make-up of the electronic states", "method": {"name": "r²SCAN, with Löwdin's projections of the states", "program": "our DFT code", "known_error": "In our tests on 61 crystals, our DFT code and VASP agreed within 0.05 eV on a centre and 1 point on a share nine times in ten, but another choice of orbitals often changes a share by 10 to 60% of itself, and typically moves a centre by 0.1 eV, or by 0.3 for an early metal's d and 0.7 for a metal's p."}, "notes": ["Our DFT code projects the states on free atoms' orbitals, made orthogonal by Löwdin's method, and our own script averages over energy, so counts and shares are approximate.", "A shell's centre is the mean energy of the middle 80% of its filled states, over all its element's atoms, and its marks are the means around their 10% and 90% points. Its count includes its share of the bonds, so a formally empty shell has one too.", "Energies are from the Fermi level, and states are counted down to −12 eV, or −17 for Al 3p. A shell may have gaps between its marks, so its centre is a mean and needn't be a level. Weight in a distant band can pull a mark far out, and the centre too.", "Densities of states are of both spins, and are converged to about 5%, except beside narrow peaks and in dips. Those at the Fermi level are averaged over about 0.1 eV, so beside a steep edge they take in its tail.", "The rest of the states lies in shells that aren't named, such as most elements' outer s, or in no orbital, as between the atoms. Most metals' empty p shells aren't projected on, so their neighbours' counts and shares take in part of that weight."], "structure": {"cell": {"a": 6.803, "b": 4.05, "c": 9.817, "beta": 89.89}, "sites": [["Cu", "1a", 0, 0, 0], ["Cu", "1c", 0, 0, 0.5], ["Cu", "1e", 0.5, 0.5, 0], ["Cu", "2m", 0.021, 0, 0.7575], ["Cu", "2m", 0.3382, 0, 0.609], ["Cu", "2n", 0.1623, 0.5, 0.8893], ["Cu", "2n", 0.4825, 0.5, 0.7438], ["Al", "1h", 0.5, 0.5, 0.5], ["Al", "2m", 0.3046, 0, 0.3407], ["Al", "2m", 0.3684, 0, 0.8832], ["Al", "2n", 0.1167, 0.5, 0.6235], ["Al", "2n", 0.1902, 0.5, 0.1478]], "relaxed_in": "r²SCAN", "starting_structure": "a guess, made by putting other elements into another crystal's structure, and relaxing or resizing it with learned potentials"}, "values": {"filled_shells": {"Cu 3d": {"electrons_per_atom": 9.7, "centre_eV": -3.97, "lower_mark_eV": -5.2, "upper_mark_eV": -2.7}, "Al 3p": {"electrons_per_atom": 2.5, "centre_eV": -3.94, "lower_mark_eV": -8.1, "upper_mark_eV": -0.8}}, "states_at_the_fermi_level_per_eV_per_atom": 0.21, "mean_states_per_eV_per_atom_in_ranges_from_the_fermi_level": {"−1.5 to 0 eV": 0.29, "−0.3 to 0 eV": 0.23, "0 to 0.3 eV": 0.2, "0 to 1.5 eV": 0.2}, "shares_at_the_fermi_level_percent": {"Al 3p": 55, "Cu 3d": 18, "the rest": 28}, "states_at_the_fermi_level_per_eV_per_atom_of_its_element": {"Cu 3d": 0.068, "Al 3p": 0.26}}, "ground_state": {"method": "r²SCAN", "program": "our DFT code", "energy_above_hull_meV_per_atom": 5, "magnetic_order": "none"}, "notes_on_the_results": {"notes": ["Within 1.5 eV of the Fermi level the density of states, per eV and atom and averaged over about 0.1 eV, is highest (0.38) at the lower end of that range. Within 1.5 eV of the Fermi level it is lowest (0.19) at +0.45 eV."]}, "run_times": {"this_property": ["Our DFT code, r²SCAN single point with density of states (20 atoms, 180 k-points, 1,120-point k-mesh for the density of states): 72 s on 16 vCPUs (AMD EPYC)."]}}